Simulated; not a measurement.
{"formula": "Fr4BiBr", "space_group": "C2/c", "property": "plasma frequency and Fermi velocity", "method": {"name": "r²SCAN+rVV10", "program": "The DFT code and BoltzTraP2 26.3.1", "known_error": "In our tests on 28 metals, its plasma frequencies missed the measured ones by 13% in the median and were mostly too high, most of all in the magnets Fe and FeSn, at 1.7 and 2.6 times the measured."}, "notes": ["BoltzTraP2 interpolated the bands from 721 irreducible k-points. The sums over the Fermi surface are at 300 K, without spin–orbit coupling. The plasma frequency is Drude's, unscreened. All electrons are taken to have one mean free path λ, which isn't calculated. Correlations that make electrons heavier are left out.", "The remaining notes are on the crystal's structure and ground state.", "Nearly all the compounds of Fr from which the hull is built are copies of like elements' compounds, so a missing competing phase is likelier than usual."], "caution": "Some of these results are doubtful; see the notes after them.", "values": {"plasma_frequency_eV": 0.27, "rms_fermi_velocity_1e5_m_per_s": 2.71, "resistivity_times_mean_free_path_1e-16_ohm_m2": null, "lowest_plasma_frequency_eV": 0.25, "highest_plasma_frequency_eV": 0.3, "resistivity_times_mean_free_path_along_best_axis_1e-16_ohm_m2": null, "resistivity_times_mean_free_path_along_worst_axis_1e-16_ohm_m2": null}, "structure": {"cell": {"a": 11.153, "b": 16.873, "c": 7.788, "beta": 115.61}, "sites": [["Fr", "8f", 0.12, 0.1744, 0.086], ["Fr", "8f", 0.1984, 0.4346, 0.3129], ["Bi", "4e", 0, 0.6367, 0.25], ["Br", "4e", 0, -0.0061, 0.25]], "relaxed_in": "r²SCAN+rVV10", "starting_structure": "a guess, made by putting other elements into a known structure and scaling its cell"}, "ground_state": {"method": "r²SCAN+rVV10", "program": "dft", "energy_above_hull_meV_per_atom": 46, "magnetic_order": "none"}, "notes_on_the_results": {"notes": ["The plasma frequency is 0.30 eV along b, 0.27 at 23° from [101] and 0.25 along [10−1], with a root mean square of 0.27. On their own k-mesh, these sums have 0.021 states per eV and atom at the Fermi level.", "The resistivity times λ is 2300 × 10⁻¹⁶ Ω m² at 8° from [101], 2600 along b and 3500 at 14° from [10−1], with a harmonic mean of 2700. A product of over 999 isn't given as a value, since it is only rough, and the k-mesh's noise can make it far too low.", "In this method it has few carriers, whose number rests on a slight overlap of the bands, so these figures are only rough.", "The remaining notes are on the crystal's structure and ground state.", "The crystal's relaxation moved far from the starting structure.", "The ground state's bands, in r²SCAN+rVV10, touch or overlap only slightly, and that functional can close a real gap.", "Spin–orbit coupling takes the ground state's density of states at the Fermi level from 0.03 to 0.00 per eV per atom."]}, "run_times": {"this_property": ["r²SCAN+rVV10 single point with band energies, 7 runs (12 atoms, 80 k-points): from 79 s (bands at 103 k-points) to 4.6 min (bands at 721 k-points) on 16 vCPUs (Intel Xeon), summing to 18 min.", "BoltzTraP2, band interpolation and Boltzmann transport, 4 runs (12 atoms, 6 bands): from 3 s (44 irreducible k-points) to 5 s (721 irreducible k-points) on 4 vCPUs (AMD EPYC), summing to 14 s.", "Together these used 4.9 vCPU-hours."]}}